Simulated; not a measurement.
{"material": "F-43m SiC(110) on I-42d CuBSe₂(101)", "family": "junctions of semiconductors and insulators", "design": {"substrate": "CuBSe2", "film": "SiC", "fit": 1}, "method": "One abrupt interface between two stoichiometric slabs in vacuum, at 0 K, with the film strained to the substrate. Indices are on the axes of each space group's standard setting. Each crystal was relaxed beforehand in r²SCAN+rVV10 in VASP. The learned potential PET-MAD ranked its faces and endings, and with D3 chose the arrangement, and but for magnetic metals and some other magnets set the film's thinning and inner displacements and each slab's far face, which DFT holds as they are. r²SCAN+rVV10 in our DFT code (PAW, 480 eV, dipole correction) relaxed up to 6 Å on each side of the interface, and the same atoms of each slab alone, for up to three pairs of endings. The values are those of the pair with the highest work of separation less the cost of its two cuts, which is the potential's less what the bare slabs gain in DFT. Band edges are those of the unstrained bulk crystals in HSE06, plus any spin–orbit shift from r²SCAN in VASP, lined up by the atoms' potentials in each slab's middle, and followed to the interface along any field there.", "check_against_measurements": {"summary": "The valence offsets were compared with published measurements on 103 pairs, whatever face was measured, and the conduction offsets on 40, many of them derived from measured gaps. They were 0.91 and 0.93 eV off (root mean square). Half of the valence offsets were within 0.38 eV, but 19 missed by over 1 eV, and the worst by 3.9 eV. Sorted afterwards, those with a face that is said to be made neutral by a partly filled plane, or with a warning of a field, did no better than predicting no change, and those with a gap of over 6 eV were about 1.2 eV off. The work and the dipole are unchecked. About a fifth of the library was added after this comparison: most of its magnets, ordered alloys and semimetals, every crystal of over 24 atoms, and those with Pr, Nd or a noble gas.", "properties": {"valence offset": {"bar": "missed, with a mean error in a change of 0.92 eV, against a bar of 0.35 and 1.76 for predicting no change", "least_change_taken_as_resolved": "0.95 eV"}, "conduction offset": {"bar": "missed, with a mean error in a change of 0.70 eV, against a bar of 0.35 and 1.42 for predicting no change", "least_change_taken_as_resolved": "0.95 eV"}}}, "known_limit": "Our DFT code often warns that a k-mesh, which is shifted off Γ, lacks the crystal's symmetry. For 107 bulk crystals with that warning, the HSE06 gaps were within 0.1 eV of VASP's. Its effect on the slabs is untested.", "warnings": ["Nothing tests how far the two crystals would react in time, or whether this interface could be grown. Other faces, endings or oxygen contents can give very different values."], "caution": "Some of these results are doubtful; see the notes after them.", "substrate": {"formula": "CuBSe2", "space_group": "I-42d", "lattice_lengths_A": [5.273, 5.273, 9.643], "face": "(101)", "cells_in_the_ending": 1, "outer_planes_before_relaxing": "Cu, Se at 0.6 Å, Cu at 1.2 Å, Se at 1.9 Å", "on_the_relaxed_bare_face": "each element's outermost atom lies at a depth of 0.0 Å for Se, 0.3 Å for Cu and 1.9 Å for B", "hse06_gap_eV": 2.34, "r2scan_rvv10_gap_without_spin_orbit_coupling_eV": 1.66, "spin_orbit_coupling_included": true, "bare_ionisation_energy_eV": 5.24, "bare_electron_affinity_eV": 2.89}, "film": {"formula": "SiC", "space_group": "F-43m", "lattice_lengths_A": [4.35, 4.35, 4.35], "face": "(110)", "cells_in_the_ending": 1, "outer_planes_before_relaxing": "SiC, SiC at 1.5 Å", "on_the_relaxed_bare_face": "each element's outermost atom lies at a depth of 0.0 Å for C and 0.2 Å for Si", "note": "The lattice lengths are the unstrained crystal's, and the bare levels the strained film's.", "hse06_gap_eV": 2.22, "r2scan_rvv10_gap_without_spin_orbit_coupling_eV": 1.68, "spin_orbit_coupling_included": false, "bare_ionisation_energy_eV": 7.02, "bare_electron_affinity_eV": 4.8}, "fit": "6 cells of SiC(110) on 3 of CuBSe₂(101), with [1-10] along [1-3-1], in 86.9 Å² and 240 atoms; the film is strained by +5.0% and +3.1% in the plane and −0.9% along its normal", "values": {"valence_offset_eV": -1.3, "conduction_offset_eV": -1.42, "work_of_separation_J_per_m2": 1.65, "shortest_distance_across_A": 1.96, "interface_dipole_eV": 0.49, "alignment": "staggered (type II), with the lower conduction edge in SiC and the higher valence edge in CuBSe₂"}, "standard_errors": {}, "definitions": {"valence_offset_eV": "The film's valence edge less the substrate's.", "conduction_offset_eV": "The film's conduction edge less the substrate's.", "work_of_separation_J_per_m2": "The energy to part the interface into two relaxed slabs, with the film still strained.", "shortest_distance_across_A": "The shortest distance between an atom of the substrate and one of the film.", "interface_dipole_eV": "How far joining raises the film's levels against the substrate's, from where a common vacuum level puts them."}, "search": ["the learned potential PET-MAD, with D3's dispersion, relaxed 64 placings of 2 pairs of endings, and has a work of separation of 1.75 J/m² for this one", "CuBSe₂ ends, before relaxing and in one cell of its face, in Cu, Se at 0.6 Å, Cu at 1.2 Å, Se at 1.9 Å", "SiC ends, before relaxing and in one cell of its face, in SiC, SiC at 1.5 Å"], "other_endings": ["in the same DFT with CuBSe₂ ending in Se, B at 0.4 Å, Se at 0.9 Å, B at 1.5 Å, which ranks 0.67 J/m² behind: valence offset −0.99 eV, conduction offset −1.11 eV, dipole +0.29 eV and work of separation 0.98 J/m², with a bare ionisation energy of 5.74 eV for CuBSe₂ and C–B nearest across (its joined cell's furthest atom, of B, moved 1.08 Å; less sure, for next to no gap in the joined cell and states deep in a bare slab's gap)"], "bonding": "shortest distance across 1.96 Å (C–Cu, the film's atom first); contacts within 1.17 times their covalent radii and 0.7 Å of both atoms' shortest: C–Cu 5.8 per nm² at 1.96–2.14 Å, C–Se 1.2 per nm² at 2.01 Å, Si–Cu 4.6 per nm² at 2.29–2.58 Å, Si–Se 2.3 per nm² at 2.34–2.41 Å", "structure": {"cell_A": [[7.91, 5.495, 0.0], [-7.91, 5.495, 0.0], [0.0, 0.0, 50.4]], "symbols": "Se B Se B Se Cu Se Cu Se B Se B Se Cu Se Cu Se B Se B Se Cu Se Cu Se B Se B Se Cu Se Cu Se B Se B Se Cu Se Cu Se B Se B Se Cu Se Cu Se B Se B Se Cu Se Cu Se B Se B Se Cu Se Cu Se B Se B Se Cu Se Cu Se B Se B Se Cu Se Cu Se B Se B Se Cu Se Cu Se B Se B Se Cu Se Cu Si C Si C Si C Si C Si C Si C Si C Si C Si C Si C Si C Si C Si C Si C Si C Si C Si C Si C Si C Si C Si C Si C Si C Si C Si C Si C Si C Si C Si C Si C Si C Si C Si C Si C Si C Si C Si C Si C Si C Si C Si C Si C Si C Si C Si C Si C Si C Si C Si C Si C Si C Si C Si C Si C Si C Si C Si C Si C Si C Si C Si C Si C Si C Si C Si C Si C Si C Si C Si C Si C Si C Si C", "substrate_atoms": 96, "positions_from_the_learned_potential_A": [[1.28, 6.02, 7.45], [0.29, 7.49, 8.34], [1.09, 9.31, 8.15], [2.63, 5.41, 8.87], [-1.4, 7.13, 9.27], [2.58, 8.97, 10.0], [-3.71, 5.07, 10.62], [0.0, 6.79, 11.16], [1.32, 8.59, 11.97], [-0.0, 10.15, 12.35], [-1.56, 6.36, 12.92], [2.64, 8.05, 13.49], [-3.96, 4.12, 13.86], [-0.0, 5.93, 14.65], [1.56, 7.62, 15.23], [-0.0, 9.31, 15.81], [-1.32, 5.62, 16.6], [2.64, 7.2, 16.96], [-4.2, 3.39, 17.54], [-5.27, 5.08, 18.12], [1.32, 6.65, 18.49], [-0.0, 8.46, 19.28], [-6.31, 4.67, 19.83], [2.52, 6.35, 20.53], [-1.41, 8.19, 21.12], [-5.18, 4.22, 21.5], [0.92, 6.0, 22.32], [-0.11, 7.86, 22.66], [1.3, 9.37, 22.91], [-3.47, 4.78, 24.41], [-1.14, 8.4, 24.38], [2.36, 8.31, 24.63], [-3.99, 6.02, 7.45], [-4.98, 7.49, 8.34], [3.73, 3.81, 8.15], [-2.64, 5.41, 8.87], [1.24, 1.63, 9.27], [-2.69, 8.97, 10.0], [6.84, 5.07, 10.62], [-5.27, 6.79, 11.16], [3.95, 3.1, 11.97], [2.63, 4.66, 12.35], [1.08, 0.86, 12.92], [-2.64, 8.05, 13.49], [-1.32, 9.62, 13.86], [-5.27, 5.93, 14.65], [-3.71, 7.62, 15.23], [2.64, 3.82, 15.81], [-6.59, 5.62, 16.6], [-2.64, 7.2, 16.96], [-1.56, 8.89, 17.54], [5.27, 5.08, 18.12], [-3.96, 6.65, 18.49], [2.64, 2.97, 19.28], [4.16, 4.71, 19.83], [-2.66, 6.3, 20.44], [1.27, 2.62, 21.25], [5.22, 4.26, 21.54], [-4.11, 5.85, 22.26], [2.68, 2.15, 22.7], [3.78, 3.83, 22.96], [7.13, 5.32, 24.5], [-5.53, 6.94, 24.75], [-3.39, 8.12, 25.04], [6.56, 6.02, 7.45], [-2.35, 1.99, 8.34], [-1.55, 3.81, 8.15], [-0.01, 10.91, 8.87], [3.87, 7.13, 9.27], [-0.06, 3.47, 10.0], [1.57, 5.07, 10.62], [5.28, 6.79, 11.16], [-1.32, 3.1, 11.97], [-2.64, 4.66, 12.35], [3.71, 6.36, 12.92], [-0.0, 2.55, 13.49], [1.32, 4.12, 13.86], [5.27, 5.93, 14.65], [-1.08, 2.13, 15.23], [-2.64, 3.82, 15.81], [3.96, 5.62, 16.6], [-0.0, 1.7, 16.96], [1.08, 3.39, 17.54], [-0.0, 5.08, 18.12], [-1.32, 1.16, 18.49], [-2.64, 2.97, 19.28], [-1.08, 4.65, 19.87], [-0.01, 0.82, 20.43], [3.99, 8.09, 21.18], [-0.05, 4.24, 21.65], [6.41, 5.85, 22.21], [-2.62, 2.0, 22.72], [-1.38, 3.66, 23.17], [1.94, 5.36, 24.33], [4.13, 6.9, 24.29], [-0.38, 4.63, 25.09], [-0.14, 10.5, 42.76], [-1.0, 8.93, 42.95], [-0.27, 7.93, 41.57], [6.94, 6.14, 41.55], [-0.27, 10.67, 39.97], [-0.94, 8.85, 39.99], [-0.27, 7.93, 38.47], [6.97, 6.11, 38.47], [-0.27, 10.68, 36.94], [-0.94, 8.85, 36.94], [-0.27, 7.93, 35.42], [6.97, 6.11, 35.42], [-0.27, 10.68, 33.9], [-0.94, 8.85, 33.9], [-0.27, 7.93, 32.37], [6.97, 6.11, 32.37], [-0.28, 10.68, 30.84], [-0.94, 8.86, 30.85], [-0.27, 7.93, 29.33], [6.97, 6.1, 29.3], [-0.29, 10.68, 27.73], [-0.96, 8.86, 27.76], [-0.18, 7.77, 26.39], [-0.97, 0.67, 26.24], [-2.77, 3.17, 42.76], [4.27, 7.1, 42.95], [5.0, 6.1, 41.57], [-3.6, 4.31, 41.55], [-2.91, 3.35, 39.97], [4.34, 7.02, 39.99], [5.0, 6.1, 38.47], [-3.58, 4.28, 38.47], [-2.91, 3.35, 36.94], [4.33, 7.02, 36.94], [5.0, 6.1, 35.42], [-3.58, 4.27, 35.42], [-2.91, 3.35, 33.9], [4.33, 7.02, 33.9], [5.0, 6.1, 32.37], [-3.58, 4.27, 32.37], [-2.91, 3.34, 30.85], [4.33, 7.02, 30.84], [5.0, 6.1, 29.31], [-3.58, 4.26, 29.31], [-2.9, 3.34, 27.75], [4.33, 7.02, 27.75], [5.05, 5.97, 26.3], [-3.61, 4.39, 26.34], [-5.41, 6.84, 42.76], [-6.28, 5.27, 42.95], [-5.55, 4.27, 41.57], [1.67, 2.48, 41.55], [-5.54, 7.01, 39.97], [-6.21, 5.19, 39.99], [-5.55, 4.27, 38.47], [1.69, 2.45, 38.47], [-5.55, 7.01, 36.94], [-6.22, 5.19, 36.94], [-5.55, 4.26, 35.42], [1.69, 2.44, 35.42], [-5.55, 7.01, 33.9], [-6.22, 5.19, 33.9], [-5.55, 4.26, 32.37], [1.69, 2.44, 32.37], [-5.54, 7.02, 30.86], [-6.22, 5.2, 30.85], [-5.55, 4.26, 29.35], [1.69, 2.45, 29.33], [-5.54, 7.03, 27.82], [-6.25, 5.25, 27.79], [-5.43, 4.15, 26.57], [1.65, 2.51, 26.32], [-0.14, 5.0, 42.76], [-1.0, 3.44, 42.95], [-0.27, 2.44, 41.57], [-0.97, 6.14, 41.55], [-0.27, 5.18, 39.97], [-0.94, 3.35, 39.99], [-0.27, 2.44, 38.47], [-0.94, 6.11, 38.47], [-0.27, 5.18, 36.94], [-0.94, 3.36, 36.94], [-0.27, 2.43, 35.42], [-0.94, 6.11, 35.42], [-0.27, 5.18, 33.9], [-0.94, 3.36, 33.9], [-0.27, 2.43, 32.37], [-0.94, 6.11, 32.37], [-0.27, 5.18, 30.87], [-0.94, 3.36, 30.85], [-0.27, 2.41, 29.34], [-0.94, 6.11, 29.36], [-0.25, 5.16, 27.86], [-0.95, 3.36, 27.81], [-0.24, 2.38, 26.38], [-0.92, 6.04, 26.39], [-2.77, 8.67, 42.76], [-3.64, 7.1, 42.95], [-2.91, 6.1, 41.57], [4.31, 4.31, 41.55], [-2.91, 8.84, 39.97], [-3.57, 7.02, 39.99], [-2.91, 6.1, 38.47], [4.33, 4.28, 38.47], [-2.91, 8.84, 36.94], [-3.58, 7.02, 36.94], [-2.91, 6.1, 35.42], [4.33, 4.27, 35.42], [-2.91, 8.84, 33.9], [-3.58, 7.02, 33.9], [-2.91, 6.1, 32.37], [4.33, 4.27, 32.37], [-2.91, 8.85, 30.86], [-3.58, 7.02, 30.86], [-2.9, 6.09, 29.35], [4.34, 4.28, 29.35], [-2.93, 8.87, 27.8], [-3.59, 7.06, 27.83], [-2.79, 6.07, 26.44], [4.29, 4.25, 26.34], [2.5, 6.84, 42.76], [1.63, 5.27, 42.95], [2.36, 4.27, 41.57], [1.67, 7.97, 41.55], [2.37, 7.01, 39.97], [1.7, 5.19, 39.99], [2.36, 4.27, 38.47], [1.69, 7.94, 38.47], [2.36, 7.01, 36.94], [1.69, 5.19, 36.94], [2.36, 4.26, 35.42], [1.69, 7.94, 35.42], [2.36, 7.01, 33.9], [1.69, 5.19, 33.9], [2.36, 4.26, 32.37], [1.69, 7.94, 32.37], [2.36, 7.01, 30.86], [1.69, 5.19, 30.86], [2.38, 4.28, 29.34], [1.7, 7.94, 29.34], [2.38, 7.0, 27.8], [1.69, 5.2, 27.84], [2.39, 4.32, 26.29], [1.66, 8.0, 26.42]], "relaxed_positions_A": [[1.28, 6.02, 7.45], [0.29, 7.49, 8.34], [1.09, 9.31, 8.15], [2.63, 5.41, 8.87], [-1.4, 7.13, 9.27], [2.58, 8.97, 10.0], [-3.71, 5.07, 10.62], [0.0, 6.79, 11.16], [1.32, 8.59, 11.97], [-0.0, 10.15, 12.35], [-1.56, 6.36, 12.92], [2.64, 8.05, 13.49], [-3.96, 4.12, 13.86], [0.0, 5.93, 14.65], [1.56, 7.62, 15.23], [0.0, 9.31, 15.81], [-1.32, 5.62, 16.6], [2.64, 7.2, 16.96], [-4.2, 3.39, 17.54], [-5.27, 5.08, 18.12], [1.32, 6.65, 18.49], [0.0, 8.46, 19.28], [-6.31, 4.66, 19.83], [2.54, 6.35, 20.51], [-1.4, 8.17, 21.12], [-5.19, 4.22, 21.51], [0.94, 5.99, 22.27], [-0.11, 7.83, 22.65], [1.29, 9.36, 22.92], [-3.46, 4.68, 24.44], [-1.15, 8.35, 24.38], [2.33, 8.28, 24.65], [-3.99, 6.02, 7.45], [-4.98, 7.49, 8.34], [3.73, 3.81, 8.15], [-2.64, 5.41, 8.87], [1.24, 1.63, 9.27], [-2.69, 8.97, 10.0], [6.84, 5.07, 10.62], [-5.27, 6.79, 11.16], [3.95, 3.1, 11.97], [2.63, 4.66, 12.35], [1.08, 0.86, 12.92], [-2.64, 8.05, 13.49], [-1.32, 9.62, 13.86], [-5.27, 5.93, 14.65], [-3.71, 7.62, 15.23], [2.64, 3.82, 15.81], [-6.59, 5.62, 16.6], [-2.64, 7.2, 16.96], [-1.56, 8.89, 17.54], [5.27, 5.08, 18.12], [-3.96, 6.65, 18.49], [2.64, 2.97, 19.28], [4.16, 4.7, 19.83], [-2.67, 6.29, 20.45], [1.26, 2.61, 21.24], [5.25, 4.26, 21.53], [-4.11, 5.84, 22.28], [2.67, 2.13, 22.67], [3.8, 3.8, 22.95], [7.15, 5.26, 24.51], [-5.56, 6.94, 24.77], [-3.4, 8.11, 25.01], [6.56, 6.02, 7.45], [-2.35, 1.99, 8.34], [-1.55, 3.81, 8.15], [-0.01, 10.91, 8.87], [3.87, 7.13, 9.27], [-0.06, 3.47, 10.0], [1.57, 5.07, 10.62], [5.28, 6.79, 11.16], [-1.32, 3.1, 11.97], [-2.64, 4.66, 12.35], [3.71, 6.36, 12.92], [0.0, 2.55, 13.49], [1.32, 4.12, 13.86], [5.27, 5.93, 14.65], [-1.08, 2.13, 15.23], [-2.64, 3.82, 15.81], [3.96, 5.62, 16.6], [0.0, 1.7, 16.96], [1.08, 3.39, 17.54], [0.0, 5.08, 18.12], [-1.32, 1.16, 18.49], [-2.64, 2.97, 19.28], [-1.08, 4.64, 19.88], [-0.02, 0.8, 20.43], [3.99, 8.09, 21.2], [-0.06, 4.22, 21.66], [6.42, 5.84, 22.22], [-2.61, 2.0, 22.73], [-1.31, 3.62, 23.25], [2.1, 5.37, 24.24], [4.16, 6.92, 24.32], [-0.15, 4.91, 25.04], [-0.18, 10.48, 42.82], [-1.04, 8.92, 43.0], [-0.31, 7.91, 41.62], [6.9, 6.12, 41.6], [-0.31, 10.66, 40.03], [-0.98, 8.83, 40.05], [-0.31, 7.91, 38.52], [6.93, 6.09, 38.52], [-0.31, 10.66, 37.0], [-0.98, 8.84, 37.0], [-0.31, 7.91, 35.47], [6.93, 6.09, 35.47], [-0.31, 10.66, 33.95], [-0.98, 8.84, 33.95], [-0.31, 7.91, 32.43], [6.93, 6.09, 32.43], [-0.33, 10.65, 30.89], [-0.98, 8.83, 30.89], [-0.31, 7.91, 29.36], [6.92, 6.07, 29.35], [-0.32, 10.65, 27.79], [-1.0, 8.84, 27.81], [-0.22, 7.77, 26.44], [-1.0, 0.62, 26.28], [-2.81, 3.15, 42.82], [4.23, 7.08, 43.0], [4.96, 6.08, 41.62], [-3.64, 4.29, 41.6], [-2.95, 3.33, 40.03], [4.3, 7.0, 40.05], [4.96, 6.08, 38.52], [-3.62, 4.26, 38.52], [-2.95, 3.33, 37.0], [4.29, 7.0, 37.0], [4.96, 6.08, 35.47], [-3.62, 4.26, 35.47], [-2.95, 3.33, 33.95], [4.29, 7.0, 33.95], [4.96, 6.08, 32.43], [-3.62, 4.26, 32.43], [-2.95, 3.32, 30.9], [4.29, 7.0, 30.89], [4.96, 6.07, 29.36], [-3.61, 4.23, 29.35], [-2.94, 3.3, 27.78], [4.29, 6.98, 27.79], [5.02, 5.93, 26.34], [-3.65, 4.38, 26.4], [-5.45, 6.82, 42.82], [-6.32, 5.25, 43.0], [-5.59, 4.25, 41.62], [1.63, 2.46, 41.6], [-5.58, 6.99, 40.03], [-6.25, 5.17, 40.05], [-5.59, 4.25, 38.52], [1.65, 2.43, 38.52], [-5.59, 6.99, 37.0], [-6.26, 5.17, 37.0], [-5.59, 4.25, 35.47], [1.65, 2.42, 35.47], [-5.59, 6.99, 33.95], [-6.26, 5.17, 33.95], [-5.59, 4.25, 32.43], [1.65, 2.42, 32.43], [-5.58, 7.0, 30.9], [-6.26, 5.17, 30.89], [-5.58, 4.23, 29.38], [1.65, 2.43, 29.37], [-5.58, 7.02, 27.86], [-6.28, 5.23, 27.83], [-5.48, 4.16, 26.57], [1.6, 2.48, 26.31], [-0.18, 4.99, 42.82], [-1.04, 3.42, 43.0], [-0.31, 2.42, 41.62], [-1.01, 6.12, 41.6], [-0.31, 5.16, 40.03], [-0.98, 3.34, 40.05], [-0.31, 2.42, 38.52], [-0.98, 6.09, 38.52], [-0.31, 5.16, 37.0], [-0.98, 3.34, 37.0], [-0.31, 2.41, 35.47], [-0.98, 6.09, 35.47], [-0.31, 5.16, 33.95], [-0.98, 3.34, 33.95], [-0.31, 2.41, 32.43], [-0.98, 6.09, 32.43], [-0.31, 5.16, 30.91], [-0.98, 3.33, 30.89], [-0.31, 2.38, 29.39], [-0.98, 6.08, 29.4], [-0.28, 5.13, 27.89], [-0.98, 3.32, 27.84], [-0.27, 2.29, 26.47], [-0.97, 6.05, 26.45], [-2.81, 8.65, 42.82], [-3.68, 7.08, 43.0], [-2.95, 6.08, 41.62], [4.27, 4.29, 41.6], [-2.95, 8.82, 40.03], [-3.61, 7.0, 40.05], [-2.95, 6.08, 38.52], [4.29, 4.26, 38.52], [-2.95, 8.82, 37.0], [-3.62, 7.0, 37.0], [-2.95, 6.08, 35.47], [4.29, 4.26, 35.47], [-2.95, 8.82, 33.95], [-3.62, 7.0, 33.95], [-2.95, 6.08, 32.43], [4.29, 4.26, 32.43], [-2.95, 8.83, 30.9], [-3.62, 7.0, 30.9], [-2.95, 6.06, 29.39], [4.3, 4.26, 29.4], [-2.97, 8.84, 27.84], [-3.64, 7.04, 27.88], [-2.84, 6.06, 26.47], [4.25, 4.23, 26.38], [2.46, 6.82, 42.82], [1.59, 5.25, 43.0], [2.32, 4.25, 41.62], [1.63, 7.96, 41.6], [2.33, 6.99, 40.03], [1.66, 5.17, 40.05], [2.32, 4.25, 38.52], [1.65, 7.92, 38.52], [2.32, 6.99, 37.0], [1.65, 5.17, 37.0], [2.32, 4.25, 35.47], [1.65, 7.92, 35.47], [2.32, 6.99, 33.95], [1.65, 5.17, 33.95], [2.32, 4.25, 32.43], [1.65, 7.92, 32.43], [2.32, 6.99, 30.9], [1.65, 5.17, 30.91], [2.33, 4.26, 29.37], [1.66, 7.91, 29.38], [2.34, 6.96, 27.83], [1.66, 5.16, 27.86], [2.33, 4.32, 26.26], [1.63, 8.0, 26.46]], "largest_force_eV_per_A": 0.161}, "notes_on_the_results": {"warnings": ["Alone, the slab of SiC has states deep in its gap, as a face that isn't fully reconstructed does. Its bare levels, the dipole and the work may therefore be far from a real surface's, and so may the line-up where the crystals hardly bond.", "The joined cell has rearranged, moving an atom of Cu in CuBSe₂ by 1.5 Å, and another search could end elsewhere.", "The crystals have begun to react or mix, and the values include that. These atoms have lost at least half of their shortest bonds to their own crystal, and are bonded to the other: 1 Cu of CuBSe₂ (from Se to C)."]}, "run_times": ["structure search with the learned potential PET-MAD and D3 (240 atoms): 1,094 s on 16 vCPUs (AMD EPYC).", "r²SCAN+rVV10 potentials and edges of a bulk crystal in our DFT code, 2 runs (2 to 8 atoms): 6 to 9 s each on 16 vCPUs (AMD EPYC, Intel Xeon).", "HSE06 band edges of a bulk crystal in our DFT code, 2 runs (2 to 8 atoms): 8 to 15 s each on 16 vCPUs (AMD EPYC, Intel Xeon).", "r²SCAN+rVV10 relaxation of a slab in our DFT code, 5 runs (96 to 240 atoms): 111 to 1,562 s each on 16 vCPUs (AMD EPYC, Intel Xeon).", "r²SCAN+rVV10 single point of a slab in our DFT code, 5 runs (96 to 240 atoms): 69 to 1,028 s each on 16 vCPUs (AMD EPYC)."]}